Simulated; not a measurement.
{"formula": "Ag3SAt", "space_group": "P2_1", "property": "orbital make-up of the electronic states", "method": {"name": "r²SCAN+rVV10, with Löwdin's projections of the states", "program": "our DFT code", "known_error": "In our tests on 61 crystals, our DFT code and VASP agreed within 0.05 eV on a centre and 1 point on a share nine times in ten, but another choice of orbitals often changes a share by 10 to 60% of itself, and typically moves a centre by 0.1 eV, or by 0.3 for an early metal's d and 0.7 for a metal's p."}, "notes": ["Our DFT code projects the states on free atoms' orbitals, made orthogonal by Löwdin's method, and our own script averages over energy, so counts and shares are approximate.", "A shell's centre is the mean energy of the middle 80% of its filled states, over all its element's atoms, and its marks are the means around their 10% and 90% points. Its count includes its share of the bonds, so a formally empty shell has one too.", "Energies are from the valence-band top, and states are counted down to −12 eV, or −17 for S 3p and At 6p. A shell may have gaps between its marks, so its centre is a mean and needn't be a level. Weight in a distant band can pull a mark far out, and the centre too.", "The shares of the highest filled and the lowest empty state are means over any states that are degenerate with them. Those within 0.3 eV can differ, since a flatter band nearby can outweigh that state.", "These states are calculated without spin–orbit coupling, which would split At 6p, and could mix or swap the make-up of the band edges.", "The remaining notes are on the crystal's structure and ground state.", "Nearly all the compounds of At from which the hull is built are copies of like elements' compounds, so a missing competing phase is likelier than usual.", "Spin–orbit coupling, left out unless a result names it, is strong in At. In our r²SCAN tests it raised four astatides' formation energies by 0.2 eV per At atom, lowered KAtF₄'s by as much, and narrowed the astatides' gaps by up to 0.9 eV.", "The ground state's two gaps alone don't show whether spin–orbit coupling has inverted the bands.", "r²SCAN+rVV10 puts Cu's and Ag's filled d levels too high, so such a compound's gap is typically 0.6 to 1.1 eV too narrow, and can close.", "With spin–orbit coupling a gap in r²SCAN+rVV10 is usually too narrow, unless the bands are inverted, so it needn't be nearer the real one than the gap without."], "caution": "Some of these results are doubtful; see the notes after them.", "structure": {"cell": {"a": 4.433, "b": 4.694, "c": 11.919, "beta": 90.4}, "sites": [["Ag", "2a", 0.0124, 0, 0.2827], ["Ag", "2a", 0.1401, 0.202, 0.0476], ["Ag", "2a", 0.3082, 0.9951, 0.8033], ["S", "2a", 0.3468, 0.4906, 0.8856], ["At", "2a", 0.2661, 0.5005, 0.3899]], "relaxed_in": "r²SCAN+rVV10", "starting_structure": "a guess, made by putting other elements into another crystal's structure, with its cell estimated from like compounds, by learned potentials and a fit to DFT's volumes"}, "values": {"filled_shells": {"Ag 4d": {"electrons_per_atom": 9.8, "centre_eV": -3.92, "lower_mark_eV": -5.2, "upper_mark_eV": -2.4}, "S 3p": {"electrons_per_atom": 4.9, "centre_eV": -3.55, "lower_mark_eV": -6.0, "upper_mark_eV": -0.8}, "At 6p": {"electrons_per_atom": 5.4, "centre_eV": -2.52, "lower_mark_eV": -4.7, "upper_mark_eV": -0.8}}, "shares_within_0.3_eV_of_the_valence_band_top_percent": {"At 6p": 34, "S 3p": 32, "Ag 4d": 30, "the rest": 4}, "shares_within_0.3_eV_of_the_conduction_band_bottom_percent": {"At 6p": 16, "S 3p": 13, "Ag 4d": 10, "the rest": 60}, "shares_of_the_highest_filled_state_percent": {"At 6p": 39, "Ag 4d": 30, "S 3p": 28, "the rest": 3}, "shares_of_the_lowest_empty_state_percent": {"S 3p": 12, "Ag 4d": 12, "At 6p": 11, "the rest": 65}}, "ground_state": {"method": "r²SCAN+rVV10", "program": "our DFT code", "energy_above_hull_meV_per_atom": 21, "magnetic_order": "none"}, "notes_on_the_results": {"notes": ["The rest of the states lies in shells that aren't named, such as most elements' outer s, or in no orbital, as between the atoms. At the conduction-band bottom it is so large that the named shells are a poor description. Most metals' empty p shells aren't projected on, so their neighbours' counts and shares take in part of that weight.", "The remaining notes are on the crystal's structure and ground state.", "The crystal's relaxation began in space group P1 with 10 atoms in the primitive cell, and ended within 0.03 Å of the higher symmetry of space group P2_1."]}, "run_times": {"this_property": ["Our DFT code, r²SCAN+rVV10 single point with density of states (10 atoms, 126 k-points, 780-point k-mesh for the density of states): 8.9 min on 16 vCPUs (Intel Xeon)."]}}